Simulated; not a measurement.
{"series": "Ordered monolayers: R = 1H,1H,2H,2H-perfluorodecyl; bare monoclinic ZrO₂(-111); 3.38 molecules per nm²", "what_changes": "the head", "about": "These values are gathered from the members' own records, and the series may have further members that aren't given here. A pair of members is compared in the methods that have both. The methods disagree on it if two put it in opposite orders, each by more than any stated margin, and it's otherwise too close to tell if one is within that margin. Signs are counted likewise. A percentage is null where the mean size is within the margin. Agreement between methods doesn't show that they're right.", "quantities": [{"quantity": "the energy of the equation, per molecule, in eV", "methods_and_checks": ["Plane-wave PAW DFT in VASP 6.6.1, at 0 K with no vibrations. rev-vdW-DF2 relaxed the structures, and r²SCAN+rVV10, optB88-vdW and BEEF-vdW are single points on those. These calculations missed our marks against measured monolayers, as their changes of work function are off by 69 to 87%, mostly too negative, and their energies are unchecked. A second, harder search of 55 random layers found a packing over 0.1 eV lower for 3 of them, by up to 0.3 eV (16%). It moved their changes of work function, which depend strongly on the packing, by about 0.14 eV (12%) on average, and by up to 1.6 eV."], "members": [{"member": "R–COOH → RCOO* + H*", "rev-vdW-DF2": -2.74, "r²SCAN+rVV10": -3.18, "optB88-vdW": -3.35, "BEEF-vdW": -2.58}, {"member": "R–NH₂ → RNH₂*", "rev-vdW-DF2": -1.72, "r²SCAN+rVV10": -2.01, "optB88-vdW": -2.28, "BEEF-vdW": -1.59}, {"member": "R–OH → RO* + H*", "note": "Protons moved as it relaxed. In each cell the molecules have given 2 to the face, where by the equation they give 3. The values are of the relaxed structure.", "rev-vdW-DF2": -1.91, "r²SCAN+rVV10": -2.28, "optB88-vdW": -2.48, "BEEF-vdW": -1.72}, {"member": "R–PO(OH)₂ → RPO₃H* + H*", "note": "Protons moved as it relaxed. In each cell the molecules have given 4 to the face, where by the equation they give 3. The values are of the relaxed structure.", "rev-vdW-DF2": -3.53, "r²SCAN+rVV10": -4.03, "optB88-vdW": -4.17, "BEEF-vdW": -3.18}, {"member": "R–SH → RS* + H*", "note": "Protons moved as it relaxed. In each cell the molecules have given 2 to the face, where by the equation they give 3. The values are of the relaxed structure.", "rev-vdW-DF2": -1.81, "r²SCAN+rVV10": -2.13, "optB88-vdW": -2.35, "BEEF-vdW": -1.65}, {"member": "R–SO₃H → RSO₃* + H*", "rev-vdW-DF2": -3.26, "r²SCAN+rVV10": -3.76, "optB88-vdW": -3.93, "BEEF-vdW": -3.05}], "agreement": {"margin": 0.1, "all methods": {"on_each_member's_sign": {"agree": 6, "disagree": 0}, "on_each_pair's_order": {"agree": 13, "disagree": 0, "too_close_to_tell": 2}}, "r²SCAN+rVV10 against rev-vdW-DF2": {"on_each_member's_sign": {"agree": 6, "disagree": 0}, "on_each_pair's_order": {"agree": 13, "disagree": 0, "too_close_to_tell": 2}, "mean_difference": -0.403, "mean_absolute_difference_as_percent_of_the_mean_size": 16.2, "mean_absolute_difference_in_changes_between_members_as_percent_of_their_mean_size": 11.7}, "optB88-vdW against rev-vdW-DF2": {"on_each_member's_sign": {"agree": 6, "disagree": 0}, "on_each_pair's_order": {"agree": 13, "disagree": 0, "too_close_to_tell": 2}, "mean_difference": -0.598, "mean_absolute_difference_as_percent_of_the_mean_size": 24.0, "mean_absolute_difference_in_changes_between_members_as_percent_of_their_mean_size": 6.5}, "BEEF-vdW against rev-vdW-DF2": {"on_each_member's_sign": {"agree": 6, "disagree": 0}, "on_each_pair's_order": {"agree": 13, "disagree": 0, "too_close_to_tell": 2}, "mean_difference": 0.2, "mean_absolute_difference_as_percent_of_the_mean_size": 8.0, "mean_absolute_difference_in_changes_between_members_as_percent_of_their_mean_size": 9.0}}}, {"quantity": "the change of work function, in eV", "methods_and_checks": ["Plane-wave PAW DFT in VASP 6.6.1, at 0 K with no vibrations. rev-vdW-DF2 relaxed the structures, and r²SCAN+rVV10, optB88-vdW and BEEF-vdW are single points on those. These calculations missed our marks against measured monolayers, as their changes of work function are off by 69 to 87%, mostly too negative, and their energies are unchecked. A second, harder search of 55 random layers found a packing over 0.1 eV lower for 3 of them, by up to 0.3 eV (16%). It moved their changes of work function, which depend strongly on the packing, by about 0.14 eV (12%) on average, and by up to 1.6 eV."], "members": [{"member": "R–COOH → RCOO* + H*", "rev-vdW-DF2": -0.17, "r²SCAN+rVV10": -0.15, "optB88-vdW": -0.16, "BEEF-vdW": -0.05}, {"member": "R–NH₂ → RNH₂*", "rev-vdW-DF2": -1.05, "r²SCAN+rVV10": -1.03, "optB88-vdW": -1.05, "BEEF-vdW": -1.0}, {"member": "R–OH → RO* + H*", "note": "Protons moved as it relaxed. In each cell the molecules have given 2 to the face, where by the equation they give 3. The values are of the relaxed structure.", "rev-vdW-DF2": 0.01, "r²SCAN+rVV10": 0.06, "optB88-vdW": 0.02, "BEEF-vdW": 0.1}, {"member": "R–PO(OH)₂ → RPO₃H* + H*", "note": "Protons moved as it relaxed. In each cell the molecules have given 4 to the face, where by the equation they give 3. The values are of the relaxed structure.", "rev-vdW-DF2": 0.46, "r²SCAN+rVV10": 0.54, "optB88-vdW": 0.47, "BEEF-vdW": 0.6}, {"member": "R–SH → RS* + H*", "note": "Protons moved as it relaxed. In each cell the molecules have given 2 to the face, where by the equation they give 3. The values are of the relaxed structure.", "rev-vdW-DF2": 0.4, "r²SCAN+rVV10": 0.45, "optB88-vdW": 0.42, "BEEF-vdW": 0.49}, {"member": "R–SO₃H → RSO₃* + H*", "rev-vdW-DF2": 0.66, "r²SCAN+rVV10": 0.73, "optB88-vdW": 0.67, "BEEF-vdW": 0.79}], "agreement": {"margin": 0.3, "all methods": {"on_each_member's_sign": {"agree": 4, "disagree": 0, "too_close_to_tell": 2}, "on_each_pair's_order": {"agree": 11, "disagree": 0, "too_close_to_tell": 4}}, "r²SCAN+rVV10 against rev-vdW-DF2": {"on_each_member's_sign": {"agree": 4, "disagree": 0, "too_close_to_tell": 2}, "on_each_pair's_order": {"agree": 11, "disagree": 0, "too_close_to_tell": 4}, "mean_difference": 0.0483, "mean_absolute_difference_as_percent_of_the_mean_size": 10.5, "mean_absolute_difference_in_changes_between_members_as_percent_of_their_mean_size": 4.2}, "optB88-vdW against rev-vdW-DF2": {"on_each_member's_sign": {"agree": 4, "disagree": 0, "too_close_to_tell": 2}, "on_each_pair's_order": {"agree": 11, "disagree": 0, "too_close_to_tell": 4}, "mean_difference": 0.01, "mean_absolute_difference_as_percent_of_the_mean_size": 2.2, "mean_absolute_difference_in_changes_between_members_as_percent_of_their_mean_size": 0.9}, "BEEF-vdW against rev-vdW-DF2": {"on_each_member's_sign": {"agree": 4, "disagree": 0, "too_close_to_tell": 2}, "on_each_pair's_order": {"agree": 11, "disagree": 0, "too_close_to_tell": 4}, "mean_difference": 0.103, "mean_absolute_difference_as_percent_of_the_mean_size": 22.5, "mean_absolute_difference_in_changes_between_members_as_percent_of_their_mean_size": 5.5}}}]}